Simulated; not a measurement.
{"material": "P4/nmm BaHfN₂(001) on Pmn2₁ Te₂SO₇(010)", "family": "junctions of semiconductors and insulators", "design": {"substrate": "Te2SO7", "film": "BaHfN2", "fit": 1}, "method": "One abrupt interface between two stoichiometric slabs in vacuum, at 0 K, with the film strained to the substrate. Indices are on the axes of each space group's standard setting. Each crystal was relaxed beforehand in r²SCAN+rVV10 in VASP. The learned potential PET-MAD ranked its faces and endings, and with D3 chose the arrangement, and but for magnetic metals and some other magnets set the film's thinning and inner displacements and each slab's far face, which DFT holds as they are. r²SCAN+rVV10 in our DFT code (PAW, 480 eV, dipole correction) relaxed up to 6 Å on each side of the interface, and the same atoms of each slab alone, for up to three pairs of endings. The values are those of the pair with the highest work of separation less the cost of its two cuts, which is the potential's less what the bare slabs gain in DFT. Band edges are those of the unstrained bulk crystals in HSE06, plus any spin–orbit shift from r²SCAN in VASP, lined up by the atoms' potentials in each slab's middle, and followed to the interface along any field there.", "check_against_measurements": {"summary": "The valence offsets were compared with published measurements on 103 pairs, whatever face was measured, and the conduction offsets on 40, many of them derived from measured gaps. They were 0.91 and 0.93 eV off (root mean square). Half of the valence offsets were within 0.38 eV, but 19 missed by over 1 eV, and the worst by 3.9 eV. Sorted afterwards, those with a face that is said to be made neutral by a partly filled plane, or with a warning of a field, did no better than predicting no change, and those with a gap of over 6 eV were about 1.2 eV off. The work and the dipole are unchecked. About a fifth of the library was added after this comparison: most of its magnets, ordered alloys and semimetals, every crystal of over 24 atoms, and those with Pr, Nd or a noble gas.", "properties": {"valence offset": {"bar": "missed, with a mean error in a change of 0.92 eV, against a bar of 0.35 and 1.76 for predicting no change", "least_change_taken_as_resolved": "0.95 eV"}, "conduction offset": {"bar": "missed, with a mean error in a change of 0.70 eV, against a bar of 0.35 and 1.42 for predicting no change", "least_change_taken_as_resolved": "0.95 eV"}}}, "warnings": ["Nothing tests how far the two crystals would react in time, or whether this interface could be grown. Other faces, endings or oxygen contents can give very different values."], "caution": "Some of these results are doubtful; see the notes after them.", "substrate": {"formula": "Te2SO7", "space_group": "Pmn2_1", "lattice_lengths_A": [8.824, 6.931, 4.598], "face": "(010)", "cells_in_the_ending": 1, "outer_planes_before_relaxing": "O, SO₂ at 1.5 Å, O at 2.4 Å", "on_the_relaxed_bare_face": "each element's outermost atom lies at a depth of 0.0 Å for O, 1.3 Å for S and 3.2 Å for Te", "hse06_gap_eV": 4.83, "r2scan_rvv10_gap_without_spin_orbit_coupling_eV": 4.11, "spin_orbit_coupling_included": true, "bare_ionisation_energy_eV": 9.13, "bare_electron_affinity_eV": 4.3}, "film": {"formula": "BaHfN2", "space_group": "P4/nmm", "lattice_lengths_A": [4.123, 4.123, 8.356], "face": "(001)", "cells_in_the_ending": 1, "outer_planes_before_relaxing": "BaN, Hf at 2.2 Å, N₂ at 2.9 Å", "on_the_relaxed_bare_face": "each element's outermost atom lies at a depth of 0.0 Å for Ba, 0.4 Å for N and 2.3 Å for Hf", "note": "The lattice lengths are the unstrained crystal's, and the bare levels the strained film's.", "hse06_gap_eV": 2.14, "r2scan_rvv10_gap_without_spin_orbit_coupling_eV": 1.6, "spin_orbit_coupling_included": true, "bare_ionisation_energy_eV": 2.16, "bare_electron_affinity_eV": 0.01}, "fit": "5 cells of BaHfN₂(001) on 2 of Te₂SO₇(010), with [2-10] along [100], in 81.1 Å² and 240 atoms; the film is strained by −0.2% and −4.3% in the plane and +3.0% along its normal", "values": {"valence_offset_eV": 2.13, "conduction_offset_eV": -0.55, "work_of_separation_J_per_m2": 0.53, "shortest_distance_across_A": 2.65, "interface_dipole_eV": -4.84, "alignment": "straddling (type I), with the lower conduction edge in BaHfN₂ and the higher valence edge in BaHfN₂"}, "standard_errors": {}, "definitions": {"valence_offset_eV": "The film's valence edge less the substrate's.", "conduction_offset_eV": "The film's conduction edge less the substrate's.", "work_of_separation_J_per_m2": "The energy to part the interface into two relaxed slabs, with the film still strained.", "shortest_distance_across_A": "The shortest distance between an atom of the substrate and one of the film.", "interface_dipole_eV": "How far joining raises the film's levels against the substrate's, from where a common vacuum level puts them."}, "search": ["the learned potential PET-MAD, with D3's dispersion, relaxed 32 placings, and has a work of separation of 0.95 J/m² for this one", "Te₂SO₇ ends, before relaxing and in one cell of its face, in O, SO₂ at 1.5 Å, O at 2.4 Å", "BaHfN₂ ends, before relaxing and in one cell of its face, in BaN, Hf at 2.2 Å, N₂ at 2.9 Å"], "other_endings": [], "bonding": "shortest distance across 2.65 Å (Ba–O, the film's atom first); contacts within 1.17 times their covalent radii and 0.7 Å of both atoms' shortest: Ba–O 8.6 per nm² at 2.65–3.21 Å, Ba–S 1.2 per nm² at 3.49 Å", "structure": {"cell_A": [[0.0, 8.824, 0.0], [-9.196, 0.0, 0.0], [0.0, 0.0, 64.0]], "symbols": "O S O O O Te Te O O O O O O Te Te O O O O S S O O O O Te Te O O O O O O Te Te O O O O S S O O O O Te Te O O O O O O Te Te O O O S O O S O O O Te Te O O O O O O Te Te O O O O S S O O O O Te Te O O O O O O Te Te O O O O S S O O O O Te Te O O O O O O Te Te O O O S O Ba N Hf N N Hf N Ba Ba N Hf N N Hf N Ba Ba N Hf N N Hf N Ba Ba N Hf N N Hf N Ba Ba N Hf N N Hf N Ba Ba N Hf N N Hf N Ba Ba N Hf N N Hf N Ba Ba N Hf N N Hf N Ba Ba N Hf N N Hf N Ba Ba N Hf N N Hf N Ba Ba N Hf N N Hf N Ba Ba N Hf N N Hf N Ba Ba N Hf N N Hf N Ba Ba N Hf N N Hf N Ba Ba N Hf N N Hf N Ba", "substrate_atoms": 120, "positions_from_the_learned_potential_A": [[-4.28, 4.42, 7.76], [-0.27, 4.42, 9.04], [-1.14, 3.19, 9.26], [-1.13, 5.64, 9.26], [-3.87, 4.41, 10.17], [-2.29, 2.67, 11.03], [-2.3, 6.15, 11.03], [-0.62, 1.97, 11.64], [-0.63, 6.86, 11.65], [-1.78, 4.41, 11.7], [-4.08, 8.82, 12.99], [-2.91, 2.4, 12.95], [-2.92, 6.41, 12.96], [-0.0, 1.78, 13.56], [-0.01, 7.05, 13.56], [-4.46, 4.41, 14.55], [-1.58, 0.0, 14.68], [-3.5, 1.22, 15.47], [-3.5, 7.6, 15.47], [-2.66, 0.0, 15.68], [-0.36, 4.41, 15.92], [-1.2, 3.19, 16.13], [-1.2, 5.63, 16.13], [-3.88, 4.41, 16.92], [-2.16, 0.0, 17.05], [-2.32, 2.64, 18.03], [-2.32, 6.18, 18.03], [-0.6, 2.09, 18.61], [-0.6, 6.73, 18.61], [-1.88, 4.41, 18.64], [-4.18, 0.0, 19.9], [-2.9, 2.32, 19.92], [-2.9, 6.5, 19.92], [-0.02, 1.77, 20.51], [-0.02, 7.06, 20.51], [-4.46, 4.41, 21.48], [-1.58, 0.0, 21.61], [-3.5, 1.22, 22.4], [-3.5, 7.6, 22.4], [-2.66, 0.0, 22.61], [-0.36, 4.41, 22.85], [-1.2, 3.19, 23.06], [-1.2, 5.63, 23.06], [-3.88, 4.41, 23.85], [-2.17, 0.0, 24.0], [-2.4, 2.68, 24.85], [-2.3, 6.2, 24.89], [-0.7, 1.97, 25.53], [-0.6, 6.83, 25.54], [-1.8, 4.41, 25.49], [-4.08, 8.8, 26.79], [-3.01, 2.49, 26.82], [-2.92, 6.36, 26.84], [-0.04, 1.74, 27.31], [-9.19, 7.07, 27.42], [-1.67, 0.08, 28.06], [-3.48, 1.22, 29.24], [-3.26, 7.62, 29.36], [-2.51, 0.08, 29.3], [-1.68, 0.23, 30.48], [-8.88, 4.42, 7.76], [-4.87, 4.42, 9.04], [-5.73, 3.19, 9.26], [-5.73, 5.64, 9.26], [-8.47, 4.41, 10.17], [-6.89, 2.67, 11.03], [-6.9, 6.15, 11.03], [-5.22, 1.97, 11.64], [-5.23, 6.86, 11.65], [-6.38, 4.41, 11.7], [-8.68, 8.82, 12.99], [-7.51, 2.4, 12.95], [-7.52, 6.41, 12.96], [-4.6, 1.78, 13.56], [-4.61, 7.05, 13.56], [-9.06, 4.41, 14.55], [-6.17, 0.0, 14.68], [-8.09, 1.22, 15.47], [-8.09, 7.6, 15.47], [-7.26, 0.0, 15.68], [-4.96, 4.41, 15.92], [-5.79, 3.19, 16.13], [-5.79, 5.63, 16.13], [-8.47, 4.41, 16.92], [-6.76, 0.0, 17.05], [-6.91, 2.64, 18.03], [-6.91, 6.18, 18.03], [-5.19, 2.09, 18.61], [-5.19, 6.73, 18.61], [-6.48, 4.41, 18.64], [-8.78, 0.0, 19.9], [-7.49, 2.32, 19.92], [-7.49, 6.5, 19.92], [-4.62, 1.77, 20.51], [-4.62, 7.06, 20.51], [-9.06, 4.41, 21.48], [-6.17, 0.0, 21.61], [-8.09, 1.22, 22.4], [-8.09, 7.6, 22.4], [-7.26, 0.0, 22.61], [-4.96, 4.41, 22.85], [-5.79, 3.19, 23.06], [-5.79, 5.63, 23.06], [-8.47, 4.41, 23.85], [-6.77, 0.0, 24.0], [-6.92, 2.63, 24.82], [-6.93, 6.15, 24.88], [-5.23, 1.98, 25.46], [-5.23, 6.78, 25.54], [-6.39, 4.39, 25.48], [-8.56, 8.82, 26.86], [-7.55, 2.45, 26.82], [-7.54, 6.32, 26.88], [-4.67, 1.73, 27.35], [-4.62, 7.03, 27.39], [-6.2, 8.68, 28.31], [-7.17, 0.93, 30.23], [-8.12, 7.66, 29.45], [-6.84, 8.45, 29.65], [-5.94, 7.62, 30.46], [-6.66, 8.64, 56.24], [-7.59, 5.99, 55.81], [-7.58, 6.0, 53.83], [-8.5, 7.76, 53.0], [-5.74, 6.88, 53.13], [-6.66, 8.64, 52.32], [-6.66, 8.65, 50.33], [-7.58, 6.0, 50.06], [-6.66, 8.65, 47.49], [-7.58, 6.0, 47.22], [-7.58, 6.0, 45.22], [-8.5, 7.76, 44.41], [-5.74, 6.88, 44.53], [-6.66, 8.65, 43.71], [-6.66, 8.65, 41.72], [-7.58, 6.0, 41.45], [-6.66, 8.65, 38.88], [-7.58, 6.0, 38.61], [-7.58, 5.99, 36.6], [-8.5, 7.76, 35.87], [-5.72, 6.86, 35.96], [-6.65, 8.64, 35.16], [-6.7, 8.66, 33.23], [-7.41, 6.09, 32.47], [-2.98, 1.58, 56.24], [-3.91, 7.75, 55.81], [-3.9, 7.76, 53.83], [-4.82, 0.7, 53.0], [-2.06, 8.64, 53.13], [-2.98, 1.59, 52.32], [-2.98, 1.59, 50.33], [-3.9, 7.77, 50.06], [-2.98, 1.59, 47.49], [-3.9, 7.76, 47.22], [-3.9, 7.77, 45.22], [-4.82, 0.71, 44.41], [-2.06, 8.65, 44.53], [-2.98, 1.59, 43.71], [-2.98, 1.59, 41.72], [-3.9, 7.77, 41.45], [-2.98, 1.59, 38.88], [-3.9, 7.76, 38.61], [-3.89, 7.75, 36.61], [-4.82, 0.71, 35.91], [-2.06, 8.64, 35.91], [-3.01, 1.59, 35.09], [-3.13, 1.62, 33.15], [-3.78, 7.76, 32.4], [-4.82, 5.11, 56.24], [-5.75, 2.46, 55.81], [-5.74, 2.47, 53.83], [-6.66, 4.23, 53.0], [-3.9, 3.35, 53.13], [-4.82, 5.11, 52.32], [-4.82, 5.12, 50.33], [-5.74, 2.47, 50.06], [-4.82, 5.12, 47.49], [-5.74, 2.47, 47.22], [-5.74, 2.47, 45.22], [-6.66, 4.23, 44.41], [-3.9, 3.35, 44.53], [-4.82, 5.12, 43.71], [-4.82, 5.12, 41.72], [-5.74, 2.47, 41.45], [-4.82, 5.12, 38.88], [-5.74, 2.47, 38.61], [-5.75, 2.48, 36.61], [-6.66, 4.23, 35.79], [-3.91, 3.36, 35.95], [-4.81, 5.11, 35.06], [-4.8, 5.13, 33.1], [-5.74, 2.33, 32.45], [-1.14, 6.88, 56.24], [-2.07, 4.22, 55.81], [-2.07, 4.23, 53.83], [-2.98, 6.0, 53.0], [-0.22, 5.11, 53.13], [-1.14, 6.88, 52.32], [-1.14, 6.88, 50.33], [-2.06, 4.24, 50.06], [-1.14, 6.88, 47.49], [-2.06, 4.23, 47.22], [-2.06, 4.24, 45.22], [-2.98, 6.0, 44.41], [-0.23, 5.12, 44.53], [-1.15, 6.88, 43.71], [-1.14, 6.88, 41.72], [-2.06, 4.24, 41.45], [-1.14, 6.88, 38.88], [-2.06, 4.23, 38.61], [-2.06, 4.23, 36.6], [-2.97, 5.98, 35.82], [-0.22, 5.1, 35.95], [-1.13, 6.86, 35.08], [-1.13, 6.8, 33.13], [-2.01, 4.22, 32.56], [-8.5, 3.35, 56.24], [-0.23, 0.69, 55.81], [-0.23, 0.7, 53.83], [-1.14, 2.47, 53.0], [-7.58, 1.58, 53.13], [-8.5, 3.35, 52.32], [-8.5, 3.35, 50.33], [-0.22, 0.71, 50.06], [-8.5, 3.35, 47.49], [-0.22, 0.7, 47.22], [-0.23, 0.71, 45.22], [-1.15, 2.47, 44.41], [-7.58, 1.59, 44.53], [-8.5, 3.35, 43.71], [-8.5, 3.35, 41.72], [-0.22, 0.71, 41.45], [-8.5, 3.35, 38.88], [-0.22, 0.7, 38.61], [-0.24, 0.71, 36.6], [-1.15, 2.47, 35.8], [-7.59, 1.6, 35.96], [-8.5, 3.35, 35.07], [-8.54, 3.33, 33.1], [-0.07, 0.67, 32.53]], "relaxed_positions_A": [[-4.28, 4.42, 7.76], [-0.27, 4.42, 9.04], [-1.14, 3.19, 9.26], [-1.13, 5.64, 9.26], [-3.87, 4.41, 10.17], [-2.29, 2.67, 11.03], [-2.3, 6.15, 11.03], [-0.62, 1.97, 11.64], [-0.63, 6.86, 11.65], [-1.78, 4.41, 11.7], [-4.08, 8.82, 12.99], [-2.91, 2.4, 12.95], [-2.92, 6.41, 12.96], [-0.0, 1.78, 13.56], [-0.01, 7.05, 13.56], [-4.46, 4.41, 14.55], [-1.58, 0.0, 14.68], [-3.5, 1.22, 15.47], [-3.5, 7.6, 15.47], [-2.66, 0.0, 15.68], [-0.36, 4.41, 15.92], [-1.2, 3.19, 16.13], [-1.2, 5.63, 16.13], [-3.88, 4.41, 16.92], [-2.16, 0.0, 17.05], [-2.32, 2.64, 18.03], [-2.32, 6.18, 18.03], [-0.6, 2.09, 18.61], [-0.6, 6.73, 18.61], [-1.88, 4.41, 18.64], [-4.18, 0.0, 19.9], [-2.9, 2.32, 19.92], [-2.9, 6.5, 19.92], [-0.02, 1.77, 20.51], [-0.02, 7.06, 20.51], [-4.46, 4.41, 21.48], [-1.58, 0.0, 21.61], [-3.5, 1.22, 22.4], [-3.5, 7.6, 22.4], [-2.66, 0.0, 22.61], [-0.36, 4.41, 22.85], [-1.2, 3.19, 23.06], [-1.2, 5.63, 23.06], [-3.88, 4.41, 23.85], [-2.16, -0.02, 23.98], [-2.11, 2.57, 24.98], [-2.33, 6.12, 24.95], [-0.43, 2.05, 25.44], [-0.63, 6.85, 25.57], [-1.75, 4.42, 25.56], [-4.09, 8.75, 26.85], [-2.94, 2.42, 26.92], [-2.92, 6.36, 26.87], [0.29, 1.7, 27.94], [-9.22, 7.12, 27.39], [-1.57, 0.1, 28.34], [-3.46, 1.13, 29.46], [-3.29, 7.53, 29.32], [-2.52, -0.01, 29.47], [-1.81, -0.07, 30.74], [-8.88, 4.42, 7.76], [-4.87, 4.42, 9.04], [-5.73, 3.19, 9.26], [-5.73, 5.64, 9.26], [-8.47, 4.41, 10.17], [-6.89, 2.67, 11.03], [-6.9, 6.15, 11.03], [-5.22, 1.97, 11.64], [-5.23, 6.86, 11.65], [-6.38, 4.41, 11.7], [-8.68, 8.82, 12.99], [-7.51, 2.4, 12.95], [-7.52, 6.41, 12.96], [-4.6, 1.78, 13.56], [-4.61, 7.05, 13.56], [-9.06, 4.41, 14.55], [-6.17, 0.0, 14.68], [-8.09, 1.22, 15.47], [-8.09, 7.6, 15.47], [-7.26, 0.0, 15.68], [-4.96, 4.41, 15.92], [-5.79, 3.19, 16.13], [-5.79, 5.63, 16.13], [-8.47, 4.41, 16.92], [-6.76, 0.0, 17.05], [-6.91, 2.64, 18.03], [-6.91, 6.18, 18.03], [-5.19, 2.09, 18.61], [-5.19, 6.73, 18.61], [-6.48, 4.41, 18.64], [-8.78, 0.0, 19.9], [-7.49, 2.32, 19.92], [-7.49, 6.5, 19.92], [-4.62, 1.77, 20.51], [-4.62, 7.06, 20.51], [-9.06, 4.41, 21.48], [-6.17, 0.0, 21.61], [-8.09, 1.22, 22.4], [-8.09, 7.6, 22.4], [-7.26, 0.0, 22.61], [-4.96, 4.41, 22.85], [-5.79, 3.19, 23.06], [-5.79, 5.63, 23.06], [-8.47, 4.41, 23.85], [-6.76, -0.01, 23.99], [-7.0, 2.59, 25.05], [-6.91, 6.13, 24.94], [-5.23, 1.98, 25.52], [-5.23, 6.75, 25.6], [-6.45, 4.38, 25.57], [-8.63, 8.84, 26.91], [-7.31, 2.35, 27.01], [-7.57, 6.34, 26.89], [-4.61, 1.72, 27.35], [-4.61, 7.01, 27.47], [-6.15, 8.52, 28.48], [-6.72, 0.71, 30.57], [-8.08, 7.7, 29.75], [-6.7, 8.25, 29.86], [-5.85, 7.24, 30.52], [-6.56, 8.44, 56.33], [-7.49, 5.79, 55.9], [-7.48, 5.79, 53.92], [-8.4, 7.56, 53.09], [-5.64, 6.68, 53.22], [-6.56, 8.44, 52.41], [-6.56, 8.45, 50.42], [-7.48, 5.8, 50.15], [-6.56, 8.45, 47.57], [-7.48, 5.8, 47.3], [-7.48, 5.8, 45.31], [-8.4, 7.56, 44.5], [-5.64, 6.68, 44.61], [-6.56, 8.45, 43.8], [-6.56, 8.45, 41.81], [-7.48, 5.8, 41.54], [-6.56, 8.45, 38.97], [-7.48, 5.8, 38.7], [-7.48, 5.78, 36.7], [-8.4, 7.56, 35.97], [-5.63, 6.66, 36.07], [-6.55, 8.43, 35.26], [-6.57, 8.39, 33.32], [-7.35, 5.87, 32.55], [-2.88, 1.38, 56.33], [-3.81, 7.55, 55.9], [-3.8, 7.56, 53.92], [-4.72, 0.5, 53.09], [-1.96, 8.44, 53.22], [-2.88, 1.38, 52.41], [-2.88, 1.39, 50.42], [-3.8, 7.57, 50.15], [-2.88, 1.39, 47.57], [-3.8, 7.56, 47.3], [-3.8, 7.56, 45.31], [-4.72, 0.5, 44.5], [-1.96, 8.45, 44.61], [-2.88, 1.39, 43.8], [-2.88, 1.39, 41.81], [-3.8, 7.57, 41.54], [-2.88, 1.39, 38.97], [-3.8, 7.56, 38.7], [-3.79, 7.56, 36.7], [-4.72, 0.51, 35.98], [-1.96, 8.44, 36.01], [-2.9, 1.39, 35.2], [-3.03, 1.46, 33.25], [-3.77, 7.59, 32.49], [-4.72, 4.91, 56.33], [-5.65, 2.26, 55.9], [-5.64, 2.27, 53.92], [-6.56, 4.03, 53.09], [-3.8, 3.15, 53.22], [-4.72, 4.91, 52.41], [-4.72, 4.92, 50.42], [-5.64, 2.27, 50.15], [-4.72, 4.92, 47.57], [-5.64, 2.27, 47.3], [-5.64, 2.27, 45.31], [-6.56, 4.03, 44.5], [-3.8, 3.15, 44.61], [-4.72, 4.92, 43.8], [-4.72, 4.92, 41.81], [-5.64, 2.27, 41.54], [-4.72, 4.92, 38.97], [-5.64, 2.27, 38.7], [-5.65, 2.28, 36.7], [-6.56, 4.03, 35.87], [-3.81, 3.16, 36.05], [-4.71, 4.92, 35.17], [-4.7, 4.92, 33.19], [-5.62, 2.18, 32.61], [-1.04, 6.68, 56.33], [-1.97, 4.02, 55.9], [-1.96, 4.03, 53.92], [-2.88, 5.8, 53.09], [-0.12, 4.91, 53.22], [-1.04, 6.68, 52.41], [-1.04, 6.68, 50.42], [-1.96, 4.04, 50.15], [-1.04, 6.68, 47.57], [-1.96, 4.03, 47.3], [-1.96, 4.04, 45.31], [-2.88, 5.8, 44.5], [-0.12, 4.92, 44.61], [-1.04, 6.68, 43.8], [-1.04, 6.68, 41.81], [-1.96, 4.04, 41.54], [-1.04, 6.68, 38.97], [-1.96, 4.03, 38.7], [-1.96, 4.04, 36.69], [-2.87, 5.79, 35.89], [-0.12, 4.91, 36.03], [-1.02, 6.68, 35.18], [-1.0, 6.61, 33.21], [-1.93, 4.0, 32.72], [-8.4, 3.15, 56.33], [-0.13, 0.49, 55.9], [-0.13, 0.5, 53.92], [-1.04, 2.27, 53.09], [-7.48, 1.38, 53.22], [-8.4, 3.15, 52.41], [-8.4, 3.15, 50.42], [-0.12, 0.51, 50.15], [-8.4, 3.15, 47.57], [-0.12, 0.5, 47.3], [-0.12, 0.51, 45.31], [-1.04, 2.27, 44.5], [-7.48, 1.39, 44.61], [-8.4, 3.15, 43.8], [-8.4, 3.15, 41.81], [-0.12, 0.51, 41.54], [-8.4, 3.15, 38.97], [-0.12, 0.5, 38.7], [-0.13, 0.51, 36.69], [-1.05, 2.28, 35.89], [-7.49, 1.4, 36.04], [-8.4, 3.15, 35.15], [-8.43, 3.13, 33.18], [0.09, 0.44, 32.51]], "largest_force_eV_per_A": 0.096}, "notes_on_the_results": {"warnings": ["Alone, the slab of BaHfN₂ has states deep in its gap, as a face that isn't fully reconstructed does. Its bare levels, the dipole and the work may therefore be far from a real surface's, and so may the line-up where the crystals hardly bond.", "The joined cell has next to no gap in r²SCAN, so the offsets depend on how the states there are filled.", "The joined cell has rearranged, moving an atom of O in Te₂SO₇ by 1.9 Å, and another search could end elsewhere."]}, "run_times": ["structure search with the learned potential PET-MAD and D3 (240 atoms): 1,066 s on 16 vCPUs (AMD EPYC).", "r²SCAN+rVV10 potentials and edges of a bulk crystal in our DFT code, 2 runs (8 to 20 atoms): 6 to 8 s each on 16 vCPUs (AMD EPYC).", "HSE06 band edges of a bulk crystal in our DFT code, 2 runs (8 to 20 atoms): 8 to 12 s each on 16 vCPUs (Intel Xeon).", "r²SCAN+rVV10 relaxation of a slab in our DFT code, 5 runs (120 to 240 atoms): 185 to 3,782 s each on 16 vCPUs (AMD EPYC, Intel Xeon).", "r²SCAN+rVV10 single point of a slab in our DFT code, 3 runs (120 to 240 atoms): 97 to 1,391 s each on 16 vCPUs (AMD EPYC, Intel Xeon)."]}